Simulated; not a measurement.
{"formula": "Zn3B7O13F", "space_group": "R3c", "property": "elastic stiffness", "method": {"name": "r²SCAN, from the stresses under strains of about 1% with the atoms relaxed, at 0 K", "program": "dft", "known_error": "In our tests of r²SCAN on semiconductors and insulators without moments, the bulk modulus was typically 6% from the measured one (167 crystals), and the shear modulus 4%, mostly too high (57)."}, "notes": ["The constants are the independent ones, in Voigt's notation, with x along a and y in the plane of a and b.", "The first three moduli are a polycrystal's, as Hill's means of Reuss's and Voigt's bounds, and they give the sound speeds and the Debye temperature. The hydrostatic bulk modulus is a single crystal's, in the limit of zero pressure. The minimum conductivity is Cahill's estimate of what vibrations alone would carry in the same solid fully disordered, at high temperature, and isn't the crystal's.", "An elastically stable crystal can still have unstable vibrations.", "The remaining notes are on the crystal's structure and ground state.", "The gap in r²SCAN is typically 20 to 30% too narrow, by our tests."], "structure": {"cell": {"a": 8.462, "c": 21.126}, "sites": [["Zn", "18b", 0.0554, 0.5275, 0], ["B", "6a", 0, 0, 0.111], ["B", "18b", 0.0055, 0.5025, 0.2575], ["B", "18b", 0.1026, 0.2053, 0.9791], ["O", "6a", 0, 0, 0.4965], ["O", "18b", 0.0232, 0.2223, 0.9203], ["O", "18b", 0.0246, 0.4364, 0.6956], ["O", "18b", 0.0661, 0.3733, 0.1376], ["O", "18b", 0.1625, 0.0024, 0.6129], ["F", "6a", 0, 0, 0.3033]], "relaxed_in": "r²SCAN", "starting_structure": "a guess, made by putting other elements into another crystal's structure, and relaxing or resizing it with learned potentials"}, "values": {"bulk_modulus_GPa": 152, "shear_modulus_GPa": 94.7, "young_modulus_GPa": 235, "poisson_ratio": 0.24, "elastically_stable": true, "elastic_constants_GPa": {"C11": 306, "C12": 110, "C13": 79.5, "C33": 238, "C44": 93.2, "C14": -11.1}, "density_g_per_cm3": 3.79, "hydrostatic_bulk_modulus_GPa": 151, "bulk_modulus_bounds_GPa": [151, 154], "shear_modulus_bounds_GPa": [94.0, 95.5], "universal_anisotropy_index": 0.11, "bulk_over_shear_modulus": 1.61, "young_moduli_along_x_y_z_GPa": [252, 252, 207], "linear_compressibilities_along_x_y_z_per_TPa": [1.83, 1.83, 2.98], "longitudinal_sound_speed_km_per_s": 8.57, "transverse_sound_speed_km_per_s": 5.0, "mean_sound_speed_km_per_s": 5.54, "debye_temperature_K": 791, "minimum_lattice_thermal_conductivity_W_per_m_K": 2.4}, "ground_state": {"method": "r²SCAN", "program": "dft", "energy_above_hull_meV_per_atom": 0, "magnetic_order": "none"}, "run_times": {"this_property": ["r²SCAN relaxation in a fixed cell for the elastic constants, 5 runs (48 atoms, 50 k-points): from 18 s (3 steps) to 52 s (5 steps) on 16 vCPUs (Intel Xeon), summing to 3.6 min."]}}